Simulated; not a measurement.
{"reaction": "Pt(CH3)2(cod) + GeH4 → PtH(GeH3)(CH3)2(cod)", "what": "Oxidative addition in the gas: the metal inserts into the Ge–H bond of GeH4.", "abbreviations": {"cod": "1,5-cyclooctadiene, C8H12"}, "about": "One reaction of two uncharged molecules in the gas. The first is a precursor for atomic layer or chemical vapour deposition, a fragment of one or the product of its earlier exchanges, and the other a co-reactant, etchant, by-product or radical that it may meet. Such reactions run where doses overlap, and are only analogues of those on a surface. The reaction was listed by rule, so the same pair may react faster in another way, and its molecules may never have been made. Each is taken as a monomer, though some, such as BH3 and many of Al's, dimerise. Formulas show which atoms are joined, and no multiple bonds.", "method": {"program": "PySCF 2.15.1, in Gaussian basis sets with density fitting. Elements beyond Kr have scalar-relativistic core potentials, and lighter ones no relativity.", "search": "The learned potential OrbMol-v2 searched each molecule's shapes, conformers and spins. It sought the path from random guesses with the bonds half made, and by drawing the free molecules together, and followed each saddle down on both sides. Isomers of one complex are taken to interconvert freely.", "structures": "The lowest few forms of each molecule and the lowest path's saddles were relaxed in ωB97X-D3(BJ), in def2-TZVP with def2-SVP on C and H. So were that path's intermediates, and the reactants' complex and the deepest one where the potential binds them by over 34 kJ/mol, in one whole spin. That functional also gave the harmonic vibrations (by finite differences), the dipoles, the Mayer bond orders and the Hirshfeld charges, whose free atoms are spherical, spin-restricted Hartree–Fock ones.", "energies": "Single points on those structures in def2-TZVPD, with no counterpoise correction. ωB97M-V is the main method, and each molecule has the spin that is lowest in it. Open shells are unrestricted, and so is a singlet saddle, pair's complex or molecule with a partly filled d shell, where ωB97X-D3(BJ) finds that lower. Those states were tested for stability only in that functional, from which the others start. The d⁰ molecules of Cr, Ru and Os were tested too, unless a doubt says otherwise, but are taken as open shells only where all four functionals prefer that by 8 kJ/mol or more, since exact exchange favours it. Other singlet molecules are restricted and untested. r²SCAN has no exact exchange, and usually puts barriers too low. Spin–orbit coupling is left out, but for the levels of free O, OH and halogen atoms, which are from separate first-order PBE0 runs in our DFT code.", "thermal_terms": "Ideal gases at 1 bar, of rigid rotors with unscaled harmonic vibrations, each in one conformer. The entropy of modes under about 100 cm⁻¹ is damped by Grimme's formula. All the methods share these terms.", "rates": "Transition-state theory from the free reactants over each saddle, with Eckart's tunnelling. That is in series with their meeting, as hard spheres 5 Å across, and with the products' parting, by detailed balance with such a meeting (or for a single product, with its falling apart at kT/h). They're forward rates, in the limit of high pressure, with any complex in a steady state. An error of 10 kJ/mol changes one eightfold at 300 °C. The shared entropies' error can be tenfold too, and isn't in the spread."}, "known_errors": ["Against measurements on small molecules, ωB97M-V missed three of our five marks. Its reaction enthalpies are off by 7 kJ/mol on average (8%) in 27 cases with no transition metal, which passed, and by 20 (24%) in 14 with one, which missed. Its 16 rates of abstraction are off threefold on average, which passed. Its 12 other rates are off twentyfold, and their changes between like cases by 106%, which missed. The worst are its only two of transition metals: Ti(NMe2)4 with NH3 is ten million times too slow, for no known reason, and Fe(CO)4 with H2, which changes spin, 20,000 times too fast. Its 20 activation energies are off by 7 kJ/mol (42%), which missed. In that order CCSD(T), which lacks that Ti case, is off by 6%, 16%, elevenfold, eightfold and 21%. Four more cases have no calculated rate. Nearly all the rates are of silanes and germanes, and none is of Mo, W, Ru, Rh or Ir, nor of an exchange between centres, a silylation, an addition to an oxo or a transfer of O.", "In 47 random cases with a rate, most of them small, a separate search from other random starts gave one over ten times higher in 1 (2%), by 300,000 times, and over ten times lower in 2.", "DFT refines only the potential's lowest saddle for a stage, unless that fails. "], "molecules": {"Pt(CH3)2(cod)": {"spin": "singlet", "charges_e": ["Pt +0.36"], "dipole_D": 3.82, "symmetry_number": 2}, "GeH4": {"spin": "singlet", "reacting_bonds": ["Ge–H 1.53 Å, order 0.96"], "charges_e": ["Ge +0.24"], "dipole_D": 0.0, "symmetry_number": 12}, "PtH(GeH3)(CH3)2(cod)": {"spin": "singlet", "reacting_bonds": ["Pt–Ge 2.47 Å, order 0.78", "Pt–H 1.62 Å, order 0.72"], "charges_e": ["Pt +0.42"], "dipole_D": 4.43, "symmetry_number": 1}}, "the_parted_bond_in_the_product": "Ge–H 4.05 Å, order 0.10", "reaction_enthalpy_at_298_K_kJ_mol": {"ωB97M-V": 12.4, "PW6B95-D3(BJ)": 21.4, "PBE0-D3(BJ)": 11.7, "r²SCAN-D4": 15.3, "range": "9.7 kJ/mol, 64% of their mean size", "signs": "agree"}, "of_which_zero_point_kJ_mol": 14.4, "reaction_entropy_at_298_K_J_mol_K": -158.6, "ωB97M-V_reaction_free_energy_at_1_bar_kJ_mol": {"100 °C": 71.8, "200 °C": 88.0, "300 °C": 104.0, "400 °C": 119.9}, "paths": [{"whole_spin": "singlet", "tries": 144, "path": "The lowest found. A lower one may exist.", "stages": [{"saddle_between": "the reactants' complex and the product, by descents in DFT", "imaginary_mode_cm-1": "74i", "enthalpy_over_the_free_reactants_at_298_K_kJ_mol": {"ωB97M-V": 57.3, "PW6B95-D3(BJ)": 62.0, "PBE0-D3(BJ)": 52.6, "r²SCAN-D4": 58.1, "range": "9.4 kJ/mol, 16% of their mean size", "signs": "agree"}, "of_which_zero_point_kJ_mol": 9.7, "entropy_at_298_K_J_mol_K": -167.7, "parting": ["Ge–H 1.65 Å, order 0.67"], "forming": ["Pt–Ge 2.71 Å, order 0.36", "Pt–H 1.79 Å, order 0.26"], "charge_on_the_first_reactants_atoms_e": 0.03, "structure_Å": "Pt 0.00 0.00 0.00; C 0.83 -0.49 -1.93; H 1.93 -0.51 -1.95; H 0.50 0.21 -2.71; H 0.47 -1.50 -2.21; C -1.47 0.88 -1.16; H -1.88 0.14 -1.87; H -2.29 1.25 -0.53; H -1.07 1.72 -1.74; C -1.50 -1.29 0.80; H -2.35 -1.28 0.12; C -1.37 -0.17 1.67; H -2.14 0.60 1.59; C -0.66 -0.19 3.01; H -1.31 -0.65 3.79; H -0.51 0.85 3.32; C 0.70 -0.91 2.98; H 0.59 -1.97 3.22; H 1.35 -0.49 3.76; C 1.42 -0.79 1.64; H 2.29 -0.11 1.62; C 1.34 -1.72 0.62; H 2.15 -1.73 -0.11; C 0.45 -2.94 0.61; H 0.94 -3.76 1.18; H 0.38 -3.28 -0.43; C -0.97 -2.69 1.15; H -1.02 -2.83 2.24; H -1.65 -3.44 0.72; Ge 1.74 2.04 -0.43; H 2.11 3.33 0.34; H 0.48 1.63 0.56; H 1.33 2.45 -1.84; H 2.99 1.16 -0.41"}]}], "rates": {"°C": [100, 200, 300, 400], "log10_rate_constant_cm3_per_molecule_and_s": {"ωB97M-V": [-23.2, -21.3, -20.1, -19.2], "PW6B95-D3(BJ)": [-23.9, -21.9, -20.5, -19.6], "PBE0-D3(BJ)": [-22.6, -20.8, -19.7, -18.8], "r²SCAN-D4": [-23.3, -21.4, -20.2, -19.3], "range": [1.3, 1.1, 0.8, 0.8]}, "ωB97M-V_log10_chance_per_collision": [-13.7, -11.8, -10.6, -9.8], "ωB97M-V_limited_at_300_°C_by": "a saddle", "ωB97M-V_tunnelling_factor_at_the_highest_saddle": [1.0, 1.0, 1.0, 1.0]}, "doubts": ["A single product has to lose its energy in collisions, so at a reactor's low pressure the rate can be far lower, or the product may fall apart in another way.", "Some of these results are doubtful; see the notes after them."], "notes_on_the_results": {"doubts": ["The product's values are for its lowest isomer, whose new ligands are 163° apart. The path may end in a higher isomer that has them side by side, and no way between the two was sought."]}, "run_times": ["search over shapes, conformers and spins, with the learned potential OrbMol-v2, 2 runs (29 to 34 atoms): 180 to 222 s each on 16 vCPUs (AMD EPYC).", "ωB97X-D3(BJ) relaxations and vibrations, and single points in four functionals, in PySCF (29 atoms): 2,460 s on 8 vCPUs (AMD EPYC).", "search over shapes, conformers and spins, with the learned potential OrbMol-v2 (5 atoms): 10 s on 4 vCPUs (Intel Xeon).", "ωB97X-D3(BJ) relaxations and vibrations, and single points in four functionals, in PySCF (5 atoms): 24 s on 4 vCPUs (AMD EPYC).", "ωB97X-D3(BJ) relaxations and vibrations, and single points in four functionals, in PySCF (34 atoms): 6,821 s on 16 vCPUs (AMD EPYC).", "search for a reaction's path, with the learned potential OrbMol-v2, 2 runs (34 atoms): 2,780 to 3,001 s each on 16 vCPUs (AMD EPYC).", "ωB97X-D3(BJ) saddle search and vibrations, and single points in four functionals, in PySCF (34 atoms): 9,424 s on 16 vCPUs (AMD EPYC)."]}